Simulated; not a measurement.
{"property": "nucleation of a metal on a surface: a small cluster, flat against heaped", "metal": "Pt", "atoms": 6, "substrate": "bare β-Mo₂N(001)", "series": ["Pt clusters on bare β-Mo₂N(001), by the number of atoms", "Clusters of 6 atoms on bare β-Mo₂N(001), by the metal", "Clusters of 6 Pt atoms, by the substrate"], "slab": "The slab was cut from the bulk crystal, with 4 atomic layers. The lowest 2 are held at the bulk's places. Its cell has 96 atoms. In r²SCAN+rVV10 this slab is slightly lower with weak magnetic moments, which may be an artefact of the functional.", "method": "Plane-wave PAW DFT, with a dipole correction, a 3×3 k-mesh and 0.15 eV of Gaussian smearing, from which the energies are extrapolated to none. PBEsol (cutoff 510 eV) chose the structures. r²SCAN+rVV10 (570 eV) and RPBE (510 eV) relaxed those again wherever they give a value, with no wider search. All are on r²SCAN+rVV10's lattice. In the DFT code each final energy had a search for lower electronic states with collinear spins, which doesn't try every magnetic order. There is no spin–orbit, zero-point or thermal term, and no vibrations were calculated. The free atom is in each method's lowest state, which needn't be the real atom's.", "search": "The learned potentials PET-MAD-S v1.6.0 and PET-OMat-S v1.0.0 (with D3) and a third one relaxed 490 random, grown and altered starts, and any that split or came within 4.3 Å of its periodic image was dropped. PBEsol at 450 eV on a 2×2 k-mesh shifted off Γ began to relax 24 of their low structures, and went on with 6, of which 3 had the full settings. A potential also chose some of the relaxations' steps, but every structure here ends on DFT's own forces (at most 0.06 eV/Å, or 0.08 in the other relaxed methods).", "definitions": "A cluster is heaped if an atom sits on top of others, or stands over 1.2 Å above one and clearly further from the slab, so an upright one counts. Any other is called flat, and can be tilted, puckered or even three-dimensional. Either may be a saddle. One under which a bond of the slab has parted counts apart, as reacted. Reactions, alloying and defects weren't searched for. But for their difference, the energies are of the lower of flat and heaped, and a positive binding is a gain.", "known_errors": "This method missed our own marks against measurements. In r²SCAN+rVV10, dimers' binding on metals had a median error of 47% (0.09 eV; always guessing the measured median gives 34%), too strong in 6 of 14, with the right sign in 10 of 11 changes over 0.1 eV. Lone atoms' binding, nearly all on metals, had a median error of 26% (0.53 eV; always guessing the measured median gives 15%), too strong in 21 of 26, with the right sign in 48 of 62 changes over 0.1 eV. Whether the flat cluster of six is the lower gave the observed wetting in 50 of 59 pairs, and wrongly said 'wets' in 9 and 'does not wet' in 0, while guessing that metals alone are wetted gets 50. No nitride, silica or passivated face was among these. A search of twice the effort from another seed, on 25 random pairs of this sort, ended over 0.1 eV lower for 8 of 129 structures and as much higher for 1 (by at most 1.2 eV, or 11% of that one's binding against free atoms). It found 6 forms that the first hadn't, and missed 3. With a denser mesh (and a metal one layer thicker) or a wider sheet, the binding per atom of 12 clusters of four against free atoms moved by at most 0.09 eV (2%). Heaped less flat moved by at most 0.11 eV (10% of its mean size), but for one case whose new search missed the lowest heap, by 2.0 eV.", "doubts": ["Some of these results are doubtful; see the notes after them."], "energies_eV": {"heaped less flat, for the whole cluster (positive if flat is lower)": {"PBEsol": 0.56, "r²SCAN+rVV10": 0.92}, "binding per atom, against lone adatoms": {"PBEsol": -0.05, "r²SCAN+rVV10": 0.02, "RPBE": -0.14}, "binding of the last atom, against a lone adatom": {"PBEsol": -0.26, "r²SCAN+rVV10": -0.01, "RPBE": -0.31}, "energy per atom over the bulk metal": {"PBEsol": 0.04, "r²SCAN+rVV10": -0.04, "RPBE": -0.16}, "binding per atom, against free atoms": {"PBEsol": 6.38, "r²SCAN+rVV10": 6.15, "RPBE": 4.99}, "binding against two clusters, of 4 and 2 atoms": {"PBEsol": 1.84}, "binding against two clusters, of 3 and 3 atoms": {"PBEsol": 1.02, "r²SCAN+rVV10": 1.46, "RPBE": 0.89}}, "agreement_on_the_sign": {"heaped less flat, for the whole cluster (positive if flat is lower)": "all 2 methods agree", "binding per atom, against lone adatoms": "too close to tell, as a value is within 0.04 eV of zero"}, "changes_of_form": ["In RPBE the heaped cluster became flat."], "structures_in_PBEsol": {"surface_cell_ang": [[12.01, 0.0], [0.0, 12.01]], "flat": {"shape": "planar", "raised_atoms": 0, "distances_between_neighbours_ang": [2.54, 2.54, 2.62, 2.87, 2.88, 2.91, 2.91], "each_atom's_nearest_in_the_slab_ang": ["Mo 2.64, Mo 2.67, N 2.72", "Mo 2.53, Mo 2.57", "Mo 2.53, Mo 2.57", "Mo 2.56, Mo 2.59, Mo 2.84", "Mo 2.64, Mo 2.67, N 2.72", "Mo 2.56, Mo 2.59, Mo 2.84"], "heights_over_the_clean_slab's_highest_atom_but_H_ang": [1.85, 1.73, 1.74, 1.47, 1.85, 1.47], "largest_move_of_a_slab_atom_but_H_ang": 0.54, "bader_charge_e": -2.89, "atoms'_Hirshfeld_moments_muB": [0.0, 0.0, 0.0, 0.0, 0.0, 0.0], "moment_of_the_cell_muB": 0.0, "work_function_eV": 4.62, "binding_within_the_cluster_lifted_off_and_frozen_eV": 15.67, "binding_of_that_frozen_cluster_to_the_slab_eV": 22.58, "distance_to_its_periodic_image_ang": 4.3, "atoms_from_its_middle_ang": ["Pt -1.31 0.00 0.16", "Pt -3.85 -0.05 0.05", "Pt 3.85 0.05 0.05", "Pt -0.03 2.55 -0.21", "Pt 1.31 0.00 0.16", "Pt 0.03 -2.55 -0.21"], "nearest_slab_atoms_ang": ["Mo -4.33 1.49 -1.90", "Mo 4.33 -1.49 -1.90", "Mo 1.63 1.61 -1.91", "Mo -1.63 -1.61 -1.91", "Mo 4.46 1.43 -2.03", "Mo -4.47 -1.43 -2.03", "Mo 1.48 -1.47 -2.06", "Mo -1.48 1.47 -2.06", "N 0.00 0.00 -2.22", "Mo 1.42 -4.36 -1.91", "Mo -1.42 4.36 -1.91", "Mo 1.41 4.42 -1.97", "Mo -1.41 -4.42 -1.97", "N 6.01 0.00 -1.99", "N 3.03 -3.07 -1.66", "N -3.03 3.08 -1.66"]}, "heaped": {"shape": "three-dimensional", "raised_atoms": 1, "distances_between_neighbours_ang": [2.54, 2.56, 2.56, 2.74, 2.74, 2.92, 2.92], "each_atom's_nearest_in_the_slab_ang": ["Mo 2.63, Mo 2.63, Mo 2.71, Mo 2.78", "Mo 2.63, Mo 2.67, Mo 2.68, Mo 2.81", "N 2.10", "Mo 2.63, Mo 2.63, Mo 2.71, Mo 2.78", "Mo 3.47", "Mo 2.63, Mo 2.67, Mo 2.68, Mo 2.81"], "heights_over_the_clean_slab's_highest_atom_but_H_ang": [1.43, 1.45, 1.72, 1.43, 3.12, 1.45], "largest_move_of_a_slab_atom_but_H_ang": 0.37, "bader_charge_e": -2.8, "atoms'_Hirshfeld_moments_muB": [0.0, 0.0, 0.0, 0.0, 0.0, 0.0], "moment_of_the_cell_muB": 0.0, "work_function_eV": 4.63, "binding_within_the_cluster_lifted_off_and_frozen_eV": 16.18, "binding_of_that_frozen_cluster_to_the_slab_eV": 21.51, "distance_to_its_periodic_image_ang": 6.4, "atoms_from_its_middle_ang": ["Pt -0.26 3.04 -0.34", "Pt 2.59 0.14 -0.32", "Pt -0.32 0.32 -0.05", "Pt -3.04 0.26 -0.34", "Pt 1.17 -1.17 1.36", "Pt -0.14 -2.59 -0.32"], "nearest_slab_atoms_ang": ["N -0.23 0.23 -2.14", "Mo -1.86 -1.41 -2.00", "Mo 1.41 1.86 -2.00", "Mo 1.30 -1.30 -2.11", "Mo -1.77 1.77 -2.08", "Mo 4.16 -1.19 -2.03", "Mo 1.19 -4.16 -2.03", "Mo -4.62 1.66 -2.03", "Mo -1.66 4.62 -2.03", "Mo -4.67 -1.18 -2.07", "Mo 1.18 4.67 -2.07", "Mo -1.65 -4.20 -2.06", "Mo 4.20 1.65 -2.06", "N 2.85 -2.85 -1.80", "N -3.31 3.31 -1.79"]}}, "lone_adatom": {"binding_against_the_free_atom_eV": {"PBEsol": 6.43, "r²SCAN+rVV10": 6.12, "RPBE": 5.13}, "in_PBEsol": {"each_atom's_nearest_in_the_slab_ang": ["Mo 2.67, Mo 2.67, Mo 2.72, Mo 2.72"], "heights_over_the_clean_slab's_highest_atom_but_H_ang": [1.44], "largest_move_of_a_slab_atom_but_H_ang": 0.08, "bader_charge_e": -0.73, "atoms'_Hirshfeld_moments_muB": [0.0], "moment_of_the_cell_muB": 0.0, "work_function_eV": 4.05}}, "free_atom's_unpaired_electrons": {"PBEsol": 2.0, "r²SCAN+rVV10": 2.0, "RPBE": 2.0}, "bulk_metal_cohesive_energy_eV": {"PBEsol": 6.41, "r²SCAN+rVV10": 6.11, "RPBE": 4.83}, "clean_slab_in_PBEsol": {"work_function_eV": 3.91}, "other_runs": "Those of the lone adatom, the clean slab and the other references are in this pair's record of two atoms, and each smaller cluster's in its own.", "notes_on_the_results": {"doubts": ["With 2 and 3 Pt a reacted structure lies lower in PBEsol, so the intact ones that the energies use are only metastable.", "The program questioned the state or energy of the free atom in PBEsol (fractionally_occupied_shell).", "The clean slab is magnetic in r²SCAN+rVV10, which may be an artefact, and the energies there include whatever of that magnetism the metal quenches."]}, "run_times": ["relaxations with a learned potential, and not DFT, 5 runs (102 atoms): 1 to 18 s each on one shared H100.", "search for a cluster's structures on the learned potential PET-MAD-S v1.6.0 (102 atoms): 988 s on 8 vCPUs (AMD EPYC).", "search for a cluster's structures on the learned potential PET-OMat-S v1.0.0 (102 atoms): 448 s on 8 vCPUs (AMD EPYC).", "PBEsol points of a first look at a cluster, in the DFT code, 9 runs (102 atoms): 152 to 593 s each on 8 vCPUs (AMD EPYC, AMD EPYC 9755, Intel Xeon).", "PBEsol points of a first look at a cluster (first steps chosen on PET-MAD-S v1.6.0, corrected to them), in the DFT code, 8 runs (102 atoms): 98 to 340 s each on 8 vCPUs (AMD EPYC, AMD EPYC 9755, Intel Xeon).", "PBEsol points of a first look at a cluster (first steps chosen on PET-OMat-S v1.0.0, corrected to them), in the DFT code, 7 runs (102 atoms): 88 to 237 s each on 8 vCPUs (AMD EPYC, AMD EPYC 9755, Intel Xeon).", "PBEsol points that relax a cluster (first steps chosen on PET-OMat-S v1.0.0, corrected to them), in the DFT code, 2 runs (102 atoms): 191 to 243 s each on 8 vCPUs (Intel Xeon).", "PBEsol points that relax a cluster (first steps chosen on PET-MAD-S v1.6.0, corrected to them), in the DFT code, 3 runs (102 atoms): 174 to 310 s each on 8 vCPUs (AMD EPYC, Intel Xeon).", "PBEsol points that relax a cluster, in the DFT code (102 atoms): 522 s on 8 vCPUs (AMD EPYC).", "PBEsol points that relax a cluster, with the search for lower states (first steps chosen on PET-OMat-S v1.0.0, corrected to them), in the DFT code (102 atoms): 766 s on 32 vCPUs (AMD EPYC 9755).", "PBEsol points that relax a cluster, with the search for lower states (first steps chosen on PET-MAD-S v1.6.0, corrected to them), in the DFT code, 2 runs (102 atoms): 313 to 1,469 s each on 32 vCPUs (AMD EPYC, AMD EPYC 9755).", "r²SCAN+rVV10 points that relax a cluster, with the search for lower states (first steps chosen on PET-OMat-S v1.0.0, corrected to them), in the DFT code (102 atoms): 1,673 s on 32 vCPUs (AMD EPYC 9755).", "RPBE points that relax a cluster, with the search for lower states (first steps chosen on PET-OMat-S v1.0.0, corrected to them), in the DFT code (102 atoms): 803 s on 32 vCPUs (AMD EPYC 9755).", "PBEsol single points of a cluster lifted off its slab, with the search for lower states, in the DFT code, 2 runs (6 atoms): 130 to 275 s each on 8 vCPUs (AMD EPYC, Intel Xeon).", "r²SCAN+rVV10 points that relax a cluster, with the search for lower states (first steps chosen on PET-MAD-S v1.6.0, corrected to them), in the DFT code (102 atoms): 1,491 s on 32 vCPUs (AMD EPYC).", "RPBE points that relax a cluster, with the search for lower states (first steps chosen on PET-MAD-S v1.6.0, corrected to them), in the DFT code (102 atoms): 1,209 s on 32 vCPUs (AMD EPYC 9755)."]}